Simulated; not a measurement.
{"formula": "Y4Cu6MnS10", "space_group": "P-1", "property": "altermagnetism and spin splitting", "method": {"name": "r²SCAN", "program": "dft", "known_error": "Its classing of a given order agreed with a second analysis for all 137 antiferromagnets in our tests, so it is as sure as the calculated order and structure."}, "notes": ["The remaining notes are on the crystal's structure and ground state.", "r²SCAN can choose the wrong magnetic order, or give one to a crystal that really has none."], "caution": "The crystal's structure or ground state is in some doubt; see the notes after the results.", "structure": {"cell": {"a": 6.428, "b": 7.026, "c": 8.669, "alpha": 83.98, "beta": 74.39, "gamma": 89.97}, "sites": [["Y", "2i", 0.2252, 0.4301, 0.6668], ["Y", "2i", 0.4293, 0.0866, 0.257], ["Cu", "2i", 0.0687, 0.842, 0.5497], ["Cu", "2i", 0.1494, 0.3949, 0.0727], ["Cu", "2i", 0.2785, 0.6939, 0.1546], ["Mn", "1a", 0, 0, 0], ["S", "2i", 0.0293, 0.9075, 0.283], ["S", "2i", 0.1773, 0.4055, 0.3344], ["S", "2i", 0.2093, 0.6879, 0.9035], ["S", "2i", 0.3676, 0.198, 0.9174], ["S", "2i", 0.4276, 0.7711, 0.5006]], "relaxed_in": "r²SCAN", "starting_structure": "a guess, made by putting other elements into another crystal's structure, and relaxing or resizing it with learned potentials"}, "values": {"is_altermagnet": false, "largest_spin_moment_within_a_sphere_μB": 4.29}, "ground_state": {"method": "r²SCAN", "program": "dft", "energy_above_hull_meV_per_atom": 24, "magnetic_order": "antiferromagnetic"}, "notes_on_the_results": {"notes": ["In the calculated order, spins are opposed in all of the Mn–Mn pairs at 6.43 Å and in all at 7.03 Å. The real crystal's pattern can be another.", "It isn't an altermagnet, since a translation takes one spin's atoms to the other's, which makes the two spins' bands the same at every k-point. None of the orders that were searched is one.", "The remaining notes are on the crystal's structure and ground state.", "Without a U, the gap in r²SCAN of a compound with moments on an open d shell can be several times too narrow."]}}